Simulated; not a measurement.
{"material": "Pca2₁ HfO₂(100) on P-1 HfZrO₄(001) [baddeleyite (001)]", "family": "junctions of semiconductors and insulators", "design": {"substrate": "HfZrO4", "film": "HfO2 Pca2_1", "fit": 1}, "method": "One abrupt interface between two stoichiometric slabs in vacuum, at 0 K, with the film strained to the substrate. Indices are on the axes of each space group's standard setting. Each crystal was relaxed beforehand in r²SCAN+rVV10 in VASP. The learned potential PET-MAD ranked its faces and endings, and with D3 chose the arrangement, and but for magnetic metals and some other magnets set the film's thinning and inner displacements and each slab's far face, which DFT holds as they are. r²SCAN+rVV10 in our DFT code (PAW, 480 eV, dipole correction) relaxed up to 6 Å on each side of the interface, and the same atoms of each slab alone, for up to three pairs of endings. The values are those of the pair with the highest work of separation less the cost of its two cuts, which is the potential's less what the bare slabs gain in DFT. Band edges are those of the unstrained bulk crystals in HSE06, plus any spin–orbit shift from r²SCAN in VASP, lined up by the atoms' potentials in each slab's middle, and followed to the interface along any field there.", "check_against_measurements": {"summary": "The valence offsets were compared with published measurements on 103 pairs, whatever face was measured, and the conduction offsets on 40, many of them derived from measured gaps. They were 0.91 and 0.93 eV off (root mean square). Half of the valence offsets were within 0.38 eV, but 19 missed by over 1 eV, and the worst by 3.9 eV. Sorted afterwards, those with a face that is said to be made neutral by a partly filled plane, or with a warning of a field, did no better than predicting no change, and those with a gap of over 6 eV were about 1.2 eV off. The work and the dipole are unchecked. About a fifth of the library was added after this comparison: most of its magnets, ordered alloys and semimetals, every crystal of over 24 atoms, and those with Pr, Nd or a noble gas.", "properties": {"valence offset": {"bar": "missed, with a mean error in a change of 0.92 eV, against a bar of 0.35 and 1.76 for predicting no change", "least_change_taken_as_resolved": "0.95 eV"}, "conduction offset": {"bar": "missed, with a mean error in a change of 0.70 eV, against a bar of 0.35 and 1.42 for predicting no change", "least_change_taken_as_resolved": "0.95 eV"}}}, "warnings": ["HfZrO₄ is a small ordered cell, which stands for a crystal whose mixed atoms are usually disordered. Its gap and band edges may differ from a random one's by a few tenths of an eV.", "Nothing tests how far the two crystals would react in time, or whether this interface could be grown. Other faces, endings or oxygen contents can give very different values."], "caution": "Some of these results are doubtful; see the notes after them.", "substrate": {"formula": "HfZrO4", "space_group": "P-1", "lattice_lengths_A": [5.118, 5.194, 5.295], "face": "(001)", "cells_in_the_ending": 1, "outer_planes_before_relaxing": "O, ZrO at 0.8 Å, HfO at 1.6 Å, O₂ at 2.5 Å (the cut goes through a plane of O₂, and leaves it partly filled, with O)", "on_the_relaxed_bare_face": "each element's outermost atom lies at a depth of 0.0 Å for O, 0.9 Å for Zr and 1.2 Å for Hf", "hse06_gap_eV": 5.37, "r2scan_rvv10_gap_without_spin_orbit_coupling_eV": 4.29, "spin_orbit_coupling_included": true, "bare_ionisation_energy_eV": 8.29, "bare_electron_affinity_eV": 2.93}, "film": {"formula": "HfO2", "space_group": "Pca2_1", "lattice_lengths_A": [5.223, 5.015, 5.037], "face": "(100)", "cells_in_the_ending": 1, "outer_planes_before_relaxing": "O, O at 0.5 Å, Hf at 1.1 Å, Hf at 1.4 Å (the cut goes through a plane of O₂, and leaves it partly filled, with O)", "on_the_relaxed_bare_face": "each element's outermost atom lies at a depth of 0.0 Å for O and 0.9 Å for Hf", "note": "The lattice lengths are the unstrained crystal's, and the bare levels the strained film's.", "hse06_gap_eV": 6.04, "r2scan_rvv10_gap_without_spin_orbit_coupling_eV": 4.95, "spin_orbit_coupling_included": true, "bare_ionisation_energy_eV": 8.79, "bare_electron_affinity_eV": 2.75}, "fit": "1 cell of HfO₂(100) on 1 of HfZrO₄(001), with [010] along [100], in 26.6 Å² and 90 atoms; the film is strained by +3.1% and +2.1% in the plane and −1.5% along its normal", "values": {"valence_offset_eV": -0.12, "conduction_offset_eV": 0.55, "work_of_separation_J_per_m2": 3.62, "shortest_distance_across_A": 2.12, "interface_dipole_eV": 0.37, "alignment": "between types I and II, as the two valence edges are nearly level"}, "standard_errors": {}, "definitions": {"valence_offset_eV": "The film's valence edge less the substrate's.", "conduction_offset_eV": "The film's conduction edge less the substrate's.", "work_of_separation_J_per_m2": "The energy to part the interface into two relaxed slabs, with the film still strained.", "shortest_distance_across_A": "The shortest distance between an atom of the substrate and one of the film.", "interface_dipole_eV": "How far joining raises the film's levels against the substrate's, from where a common vacuum level puts them."}, "search": ["the learned potential PET-MAD, with D3's dispersion, relaxed 32 placings of 2 pairs of endings, and has a work of separation of 3.53 J/m² for this one", "HfZrO₄ ends, before relaxing and in one cell of its face, in O, ZrO at 0.8 Å, HfO at 1.6 Å, O₂ at 2.5 Å (the cut goes through a plane of O₂, and leaves it partly filled, with O)", "HfO₂ ends, before relaxing and in one cell of its face, in O, O at 0.5 Å, Hf at 1.1 Å, Hf at 1.4 Å (the cut goes through a plane of O₂, and leaves it partly filled, with O)", "HfZrO₄'s indices are on its ordered cell's axes, and its (001) is the (001) face of its parent baddeleyite"], "other_endings": ["in the same DFT with HfZrO₄ ending in O, HfO at 0.8 Å, ZrO at 1.5 Å, O₂ at 2.5 Å (the cut goes through a plane of O₂, and leaves it partly filled, with O), which ranks 0.72 J/m² behind: valence offset −0.05 eV, conduction offset +0.62 eV, dipole +0.38 eV and work of separation 2.95 J/m², with a bare ionisation energy of 8.36 eV for HfZrO₄ and O–Hf nearest across (its joined cell's furthest atom, of O, moved 2.16 Å; less sure, for a rearranged joined cell)"], "bonding": "shortest distance across 2.12 Å (Hf–O, the film's atom first); contacts within 1.17 times their covalent radii and 0.7 Å of both atoms' shortest: Hf–O 11.3 per nm² at 2.12–2.34 Å, O–Zr 7.5 per nm² at 2.17–2.30 Å, O–Hf 3.8 per nm² at 2.24 Å", "structure": {"cell_A": [[5.118, 0.0, 0.0], [0.012, 5.194, 0.0], [0.0, 0.0, 51.84]], "symbols": "O O Zr Hf O O O O Hf Zr O O O O Zr Hf O O O O Hf Zr O O O O Zr Hf O O O O Hf Zr O O O O Zr Hf O O O O Hf Zr O O O O Hf Hf O O O O Hf Hf O O O O Hf Hf O O O O Hf Hf O O O O Hf Hf O O O O Hf Hf O O O O Hf Hf O O", "substrate_atoms": 48, "positions_from_the_learned_potential_A": [[2.81, 3.72, 6.65], [5.11, 1.07, 6.99], [1.57, 5.01, 7.54], [3.94, 2.48, 7.82], [0.36, 3.68, 8.31], [2.36, 1.36, 8.71], [2.75, 4.0, 9.22], [4.69, 1.72, 9.75], [1.27, 2.86, 10.13], [3.51, 0.26, 10.51], [0.07, 4.31, 10.87], [1.92, 1.36, 11.47], [2.39, 3.86, 11.78], [4.22, 0.89, 12.47], [0.84, 5.0, 12.74], [3.05, 2.41, 13.17], [4.78, 3.48, 13.45], [1.48, 1.3, 14.15], [1.98, 3.94, 14.37], [3.81, 1.76, 15.07], [0.41, 2.83, 15.35], [2.62, 0.24, 15.77], [4.36, 4.34, 16.05], [1.04, 1.37, 16.76], [1.56, 3.86, 16.98], [3.35, 0.88, 17.69], [5.09, 4.99, 17.96], [2.19, 2.4, 18.39], [3.91, 3.47, 18.67], [0.62, 1.28, 19.37], [1.12, 3.93, 19.59], [2.94, 1.75, 20.29], [4.67, 2.82, 20.57], [1.76, 0.23, 21.0], [3.5, 4.33, 21.27], [0.19, 1.36, 21.99], [0.69, 3.86, 22.22], [2.53, 0.92, 22.86], [4.23, 4.98, 23.2], [1.33, 2.38, 23.62], [3.0, 3.54, 23.98], [4.89, 1.27, 24.6], [0.23, 3.9, 24.86], [2.16, 1.61, 25.41], [3.79, 2.79, 25.84], [0.91, 0.22, 26.24], [2.51, 4.15, 26.7], [4.51, 1.31, 27.22], [4.41, 0.86, 45.19], [1.8, 3.61, 45.0], [0.51, 2.16, 44.31], [3.13, 4.84, 44.11], [2.03, 1.23, 43.41], [4.44, 3.44, 43.3], [4.51, 0.91, 42.63], [2.11, 3.95, 42.32], [3.28, 2.3, 41.74], [0.64, 5.0, 41.4], [1.63, 1.52, 40.82], [4.35, 3.64, 40.49], [4.32, 1.07, 40.11], [1.6, 4.18, 39.67], [0.58, 2.36, 39.13], [3.3, 4.96, 38.8], [2.27, 1.58, 38.26], [4.68, 3.66, 37.77], [4.68, 1.06, 37.6], [2.28, 4.18, 37.1], [3.3, 2.36, 36.56], [0.58, 4.96, 36.23], [1.6, 1.59, 35.7], [4.31, 3.66, 35.2], [4.31, 1.07, 35.02], [1.6, 4.18, 34.53], [0.58, 2.36, 33.99], [3.3, 4.96, 33.66], [2.27, 1.58, 33.12], [4.67, 3.66, 32.63], [4.67, 1.06, 32.42], [2.26, 4.16, 31.97], [3.27, 2.37, 31.4], [0.6, 4.95, 31.09], [1.6, 1.53, 30.55], [4.36, 3.67, 30.07], [4.29, 1.08, 29.83], [1.74, 4.01, 29.42], [0.54, 2.38, 28.85], [3.31, 4.94, 28.5], [1.87, 1.14, 27.96], [4.87, 3.86, 27.49]], "relaxed_positions_A": [[2.81, 3.72, 6.65], [5.11, 1.07, 6.99], [1.57, 5.01, 7.54], [3.94, 2.48, 7.82], [0.36, 3.68, 8.31], [2.36, 1.36, 8.71], [2.75, 4.0, 9.22], [4.69, 1.72, 9.75], [1.27, 2.86, 10.13], [3.51, 0.26, 10.51], [0.07, 4.31, 10.87], [1.92, 1.36, 11.47], [2.39, 3.86, 11.78], [4.22, 0.89, 12.47], [0.84, 5.0, 12.74], [3.05, 2.41, 13.17], [4.78, 3.48, 13.45], [1.48, 1.3, 14.15], [1.98, 3.94, 14.37], [3.81, 1.76, 15.07], [0.41, 2.83, 15.35], [2.62, 0.24, 15.77], [4.36, 4.34, 16.05], [1.04, 1.37, 16.76], [1.56, 3.86, 16.98], [3.35, 0.88, 17.69], [5.09, 4.99, 17.96], [2.19, 2.4, 18.39], [3.91, 3.47, 18.67], [0.62, 1.28, 19.37], [1.12, 3.93, 19.59], [2.94, 1.75, 20.29], [4.67, 2.82, 20.57], [1.76, 0.23, 21.0], [3.5, 4.33, 21.27], [0.19, 1.36, 21.99], [0.69, 3.86, 22.22], [2.53, 0.92, 22.86], [4.23, 4.98, 23.2], [1.33, 2.38, 23.62], [3.0, 3.53, 23.97], [4.89, 1.27, 24.6], [0.24, 3.9, 24.86], [2.16, 1.61, 25.42], [3.79, 2.8, 25.83], [0.91, 0.22, 26.24], [2.51, 4.15, 26.7], [4.5, 1.32, 27.22], [4.41, 0.85, 45.18], [1.81, 3.61, 45.0], [0.52, 2.16, 44.3], [3.14, 4.84, 44.11], [2.03, 1.22, 43.4], [4.44, 3.43, 43.29], [4.51, 0.9, 42.62], [2.11, 3.95, 42.31], [3.29, 2.3, 41.73], [0.65, 4.99, 41.4], [1.63, 1.52, 40.81], [4.35, 3.64, 40.48], [4.33, 1.07, 40.1], [1.61, 4.18, 39.66], [0.58, 2.36, 39.12], [3.31, 4.96, 38.8], [2.28, 1.58, 38.26], [4.69, 3.66, 37.76], [4.68, 1.06, 37.59], [2.29, 4.18, 37.09], [3.3, 2.36, 36.55], [0.59, 4.95, 36.22], [1.6, 1.58, 35.69], [4.32, 3.66, 35.19], [4.31, 1.06, 35.01], [1.61, 4.18, 34.52], [0.58, 2.36, 33.98], [3.31, 4.96, 33.65], [2.28, 1.58, 33.11], [4.68, 3.66, 32.62], [4.67, 1.06, 32.41], [2.28, 4.17, 31.96], [3.27, 2.36, 31.39], [0.6, 4.94, 31.08], [1.59, 1.54, 30.55], [4.35, 3.66, 30.06], [4.28, 1.07, 29.82], [1.73, 4.02, 29.41], [0.53, 2.38, 28.84], [3.31, 4.94, 28.49], [1.86, 1.14, 27.96], [4.87, 3.86, 27.48]], "largest_force_eV_per_A": 0.007}, "notes_on_the_results": {"warnings": ["HfZrO₄'s bare levels, and so the dipole, are those of its partly filled plane, and may be far from a real surface's. So may the line-up, where the crystals hardly bond.", "In the slab of HfO₂, the elements' potentials have shifted from the bulk's by amounts that differ by 0.30 eV, and their mean places its edges.", "HfO₂'s bare levels, and so the dipole, are those of its partly filled plane, and may be far from a real surface's. So may the line-up, where the crystals hardly bond."]}, "run_times": ["structure search with the learned potential PET-MAD and D3 (90 atoms): 340 s on 16 vCPUs (AMD EPYC).", "r²SCAN+rVV10 potentials and edges of a bulk crystal in our DFT code, 2 runs (12 atoms): 6 to 10 s each on 16 vCPUs (AMD EPYC, Intel Xeon).", "HSE06 band edges of a bulk crystal in our DFT code, 2 runs (12 atoms): 9 to 11 s each on 16 vCPUs (AMD EPYC).", "r²SCAN+rVV10 relaxation of a slab in our DFT code, 5 runs (42 to 90 atoms): 28 to 316 s each on 16 vCPUs (AMD EPYC, Intel Xeon).", "r²SCAN+rVV10 single point of a slab in our DFT code, 5 runs (42 to 90 atoms): 17 to 95 s each on 16 vCPUs (AMD EPYC, Intel Xeon)."]}